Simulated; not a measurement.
{"subject": "Diffusion of H along the Σ17 (530)[001] symmetric tilt boundary of Mo (bcc)", "series": ["Solutes and the host's own atoms diffusing along the Σ17 (530)[001] symmetric tilt boundary of Mo (bcc), in which the moving element changes", "Diffusion of H along grain boundaries of Mo (bcc), in which the boundary changes", "Diffusion of H along the Σ17 (530)[001] symmetric tilt boundary of metals, in which the host changes"], "method": "Plane-wave PAW r²SCAN, at a cutoff of 510 eV, with no spin–orbit coupling, zero-point energy, tunnelling or entropy. The periodic cell has 144 sites and one defect, 9.5 Å from its images. Its size is fixed, as are the atoms at its second boundary, 13.2 Å away. The perfect crystal's cell has 128 sites, and meshes that are about as dense. A learned potential proposed the defect's forms and the hops between them, some of several atoms at once, within about 4.5 Å of the boundary. An optimiser of ours then relaxed on r²SCAN's forces the forms that might be lowest, and the forms and saddles of the lowest routes, aiming at 0.03 eV/Å, on 4 k-points and with a Gaussian smearing of 0.25 eV. Those runs had no spin. Hops in which atoms pass from site to site in a ring round the cell were left out. Each relaxed hop was traced from end to end, in steps that move no atom by more than about 0.7 Å, so a short one may have no points but its ends and its top. No frequencies were calculated. Each energy is a single point on 25 k-points, with a search for lower electronic states, extrapolated from a smearing of 0.15 eV. There the program solves a few k-points and interpolates to the rest, and the search's trials take a coarser mesh. The other methods are such single points on r²SCAN's deciding structures, on 25 k-points, scaled to their own volume of Mo: PBEsol (480 eV, lengths × 0.9932) and RPBE (480 eV, lengths × 1.008). Lengths, charges and moments are r²SCAN's. A route is a chain of hops that carries H on without end, at least partly along the named direction, and its migration barrier is its highest point over that defect's lowest form. Each activation energy counts from the lowest state in its own cell, so where the boundary binds the mover it can have a higher one than the crystal and still carry more. An activation energy adds the cost of forming that defect from the lowest state of H in the same cell, with the host's atoms taken from or given to the perfect crystal. H was made to travel only as an interstitial.", "known_errors": "In random cases without a gap, a second search, twice as hard and on another potential, changed the easiest direction's value by 0.03 eV on average (2% of the mean value), and by over 0.1 eV in 4 of 32, and the other direction's by 0.02 eV on average (1% of the mean value), and by over 0.1 eV in 3 of 32. In tests, mostly of metals' grain boundaries, a new search in a cell of about twice the area changed the easiest direction's value by 0.15 eV on average (8% of the mean value), and by over 0.1 eV in 7 of 12, and the other direction's by 0.13 eV on average (6% of the mean value), and by over 0.1 eV in 3 of 11. One ordered boundary or interface at 0 K isn't a real one, which is more disordered and has many routes.", "lab_check": "This sort missed its lab check, of activation energies in metals. Differences between guests in one metal were off by 0.41 eV, or 148% of their measured size. Differences between metals' self-diffusion were off by 0.50 eV, or 54% of their measured size. Most guests' measurements are of the triple product, which includes segregation, and were compared with the route's top over the guest in the perfect crystal. The median of three of our higher-energy boundaries stood for a polycrystal. Each was taken in its easiest direction, though a real polycrystal needs the harder ones too.", "clean_boundary": {"method": "r²SCAN", "crystal": "bcc", "sigma": 17, "disorientation_deg": 28.07, "energy_J_m2": 2.053, "excess_volume_A": 0.22, "work_of_separation_J_m2": 4.55, "roomiest_hole_radius_A": 2.0, "roomiest_hole_radius_in_the_bulk_A": 1.76, "repeat_in_coincidence_cells": 1, "found_by": "A search of 2,924 trials on interatomic potentials, ranked by the learned PET-MAD, varied the grains' slide, the boundary's number of atoms and its repeat, at the crystal's composition. r²SCAN relaxed the lowest candidates, and this is the lowest of those that ended soundly, or the simplest that ties with it."}, "in_the_perfect_crystal": [{"defect": "H on a site", "searched": {"PET-MAD": {"starts": 5, "forms": 1}, "r²SCAN": {"forms": 1}}, "forms": [{"form": "A", "H": {"neighbours_A": {"Mo": [1.88, 2.21, 2.23, 2.26, 2.28]}, "next_atom_beyond_those_A": 3.34, "Voronoi_volume_A3": 13.6, "from_the_nearest_Mo_site_A": 1.26, "Bader_charge_e": -0.41}, "over_the_lowest_form_eV": {"r²SCAN": 0.0}}], "lowest_form_over_the_lowest_state_of_H_here_eV": {"r²SCAN": 2.03, "PBEsol": 1.92, "RPBE": 1.8}}, {"defect": "H as an interstitial", "searched": {"PET-MAD": {"starts": 18, "forms": 1, "paths": 12}, "r²SCAN": {"forms": 1, "paths": 2, "further_tops_looked_at": 1}}, "forms": [{"form": "A", "H": {"neighbours_A": {"Mo": [1.83, 1.83, 1.83, 1.83]}, "next_atom_beyond_those_A": 2.85, "Voronoi_volume_A3": 8.8, "Bader_charge_e": -0.56}, "over_the_lowest_form_eV": {"r²SCAN": 0.0}}], "lowest_form_over_the_lowest_state_of_H_here_eV": {"r²SCAN": 0.0, "PBEsol": 0.0, "RPBE": 0.0}, "main_hops": [{"hop": 1, "between_forms": ["A", "A"], "atoms_that_move_A": [["H", 1.11]], "H_at_the_top": {"neighbours_A": {"Mo": [1.77, 1.77, 1.82]}, "next_atom_beyond_those_A": 2.28, "Voronoi_volume_A3": 8.8, "Bader_charge_e": -0.54}, "top_over_its_two_ends_eV": {"r²SCAN": [0.17, 0.17]}, "top_over_the_lowest_form_eV": {"r²SCAN": 0.17}}], "lowest_route_in_any_direction": {"hops_in_a_repeat": 3, "repeat_A": 2.74, "highest_hop": 1, "migration_barrier_eV": {"r²SCAN": 0.17, "PBEsol": 0.16, "RPBE": 0.16}}}], "at_the_boundary": [{"defect": "H on a site", "searched": {"PET-MAD": {"starts": 24, "forms": 10}, "r²SCAN": {"forms": 3}}, "forms": [{"form": "A", "H": {"height_A": 1.21, "neighbours_A": {"Mo": [1.93, 1.98, 2.05, 2.25]}, "next_atom_beyond_those_A": 2.82, "Voronoi_volume_A3": 12.8, "from_the_nearest_Mo_site_A": 1.35, "Bader_charge_e": -0.48}, "over_the_lowest_form_eV": {"r²SCAN": 0.0}}], "lowest_form_over_the_lowest_state_of_H_here_eV": {"r²SCAN": 1.12, "PBEsol": 1.23, "RPBE": 1.08}}, {"defect": "H as an interstitial", "searched": {"PET-MAD": {"starts": 118, "forms": 45, "paths": 631}, "r²SCAN": {"forms": 9, "paths": 7, "further_tops_looked_at": 18}}, "forms": [{"form": "A", "H": {"height_A": 1.04, "neighbours_A": {"Mo": [1.97, 2.03, 2.06, 2.06, 2.14]}, "next_atom_beyond_those_A": 2.74, "Voronoi_volume_A3": 10.1, "Bader_charge_e": -0.49}, "over_the_lowest_form_eV": {"r²SCAN": 0.0}}, {"form": "B", "H": {"height_A": 0.14, "neighbours_A": {"Mo": [1.93, 1.97, 2.03, 2.06, 2.33]}, "next_atom_beyond_those_A": 2.94, "Voronoi_volume_A3": 10.2, "Bader_charge_e": -0.5}, "over_the_lowest_form_eV": {"r²SCAN": 0.02}}, {"form": "C", "H": {"height_A": 0.21, "neighbours_A": {"Mo": [1.99, 2.0, 2.02, 2.03]}, "next_atom_beyond_those_A": 2.47, "Voronoi_volume_A3": 10.0, "Bader_charge_e": -0.45}, "over_the_lowest_form_eV": {"r²SCAN": 0.13}}, {"form": "D", "H": {"height_A": 0.94, "neighbours_A": {"Mo": [1.91, 1.94, 1.95, 1.97]}, "next_atom_beyond_those_A": 2.54, "Voronoi_volume_A3": 10.3, "Bader_charge_e": -0.51}, "over_the_lowest_form_eV": {"r²SCAN": 0.15}}], "lowest_form_over_the_lowest_state_of_H_here_eV": {"r²SCAN": 0.0, "PBEsol": 0.0, "RPBE": 0.0}, "main_hops": [{"hop": 1, "between_forms": ["B", "A"], "atoms_that_move_A": [["H", 1.59]], "H_at_the_top": {"height_A": 0.41, "neighbours_A": {"Mo": [2.0, 2.01, 2.04, 2.22, 2.33, 2.37]}, "next_atom_beyond_those_A": 2.81, "Voronoi_volume_A3": 10.0, "Bader_charge_e": -0.45}, "top_over_its_two_ends_eV": {"r²SCAN": [0.12, 0.14]}, "top_over_the_lowest_form_eV": {"r²SCAN": 0.14}}, {"hop": 2, "between_forms": ["A", "C"], "atoms_that_move_A": [["H", 1.15]], "H_at_the_top": {"height_A": 0.21, "neighbours_A": {"Mo": [1.99, 2.0, 2.02, 2.03]}, "next_atom_beyond_those_A": 2.47, "Voronoi_volume_A3": 10.0, "Bader_charge_e": -0.45}, "top": "Its higher end, as no barrier was found between the two.", "top_over_its_two_ends_eV": {"r²SCAN": [0.15, 0.01]}, "top_over_the_lowest_form_eV": {"r²SCAN": 0.15}}, {"hop": 3, "between_forms": ["D", "A"], "atoms_that_move_A": [["H", 1.27]], "H_at_the_top": {"height_A": 0.99, "neighbours_A": {"Mo": [1.85, 1.91, 1.92]}, "next_atom_beyond_those_A": 2.39, "Voronoi_volume_A3": 10.6, "Bader_charge_e": -0.49}, "top_over_its_two_ends_eV": {"r²SCAN": [0.07, 0.22]}, "top_over_the_lowest_form_eV": {"r²SCAN": 0.22}}, {"hop": 4, "between_forms": ["B", "A"], "atoms_that_move_A": [["H", 2.04]], "H_at_the_top": {"height_A": 0.56, "neighbours_A": {"Mo": [1.78, 1.79, 1.79]}, "next_atom_beyond_those_A": 2.77, "Voronoi_volume_A3": 11.3, "Bader_charge_e": -0.51}, "top_over_its_two_ends_eV": {"r²SCAN": [0.28, 0.3]}, "top_over_the_lowest_form_eV": {"r²SCAN": 0.3}}, {"hop": 5, "between_forms": ["D", "C"], "atoms_that_move_A": [["H", 3.06]], "H_at_the_top": {"height_A": 0.33, "neighbours_A": {"Mo": [1.79, 1.79, 1.95, 2.27, 2.3]}, "next_atom_beyond_those_A": 2.72, "Voronoi_volume_A3": 9.7, "Bader_charge_e": -0.48}, "top_over_its_two_ends_eV": {"r²SCAN": [0.57, 0.59]}, "top_over_the_lowest_form_eV": {"r²SCAN": 0.72}}], "lowest_route_along_[001]": {"hops_in_a_repeat": 2, "repeat_A": {"[001]": 3.15, "[3-50]": 0.0}, "highest_hop": 4, "migration_barrier_eV": {"r²SCAN": 0.3, "PBEsol": 0.38, "RPBE": 0.28}}, "lowest_route_along_[3-50]": {"hops_in_a_repeat": 6, "repeat_A": {"[001]": 1.58, "[3-50]": 9.19}, "highest_hop": 5, "migration_barrier_eV": {"r²SCAN": 0.72, "PBEsol": 0.75, "RPBE": 0.68}}}], "result": {"in the perfect crystal": {"carried_in_r²SCAN_by": "H as an interstitial", "activation_energy_eV": {"r²SCAN": 0.17, "PBEsol": 0.16, "RPBE": 0.16}}, "along [001]": {"carried_in_r²SCAN_by": "H as an interstitial", "activation_energy_eV": {"r²SCAN": 0.3, "PBEsol": 0.38, "RPBE": 0.28}}, "along [3-50]": {"carried_in_r²SCAN_by": "H as an interstitial", "activation_energy_eV": {"r²SCAN": 0.72, "PBEsol": 0.75, "RPBE": 0.68}}, "segregation_energy_eV_negative_if_bound": {"r²SCAN": -0.79, "PBEsol": -0.85, "RPBE": -0.77}, "easiest_top_over_the_lowest_state_in_the_perfect_crystal_eV": {"r²SCAN": -0.49, "PBEsol": -0.47, "RPBE": -0.49}, "easiest_direction_less_the_perfect_crystal_eV": {"r²SCAN": 0.13, "PBEsol": 0.21, "RPBE": 0.12}, "agreement": "The methods agree on the sign. In r²SCAN, PBEsol and RPBE the activation energy is higher along the boundary. They span 0.09 eV, or 43% of the largest.", "with_the_segregation_energy_counted": {"about": "That difference plus the segregation energy is the change in the activation energy of the flux of H, while it's dilute and in equilibrium with the perfect crystal. A strongly bound one soon fills its sites, and then gains less.", "easiest_direction_less_the_perfect_crystal_eV": {"r²SCAN": -0.66, "PBEsol": -0.64, "RPBE": -0.64}, "agreement": "The methods agree on the sign. In r²SCAN, PBEsol and RPBE that flux has a lower activation energy along the boundary. They span 0.02 eV, or 3% of the largest."}, "log10_rates": {"about": "The common logarithm of (kT/h) exp(−E/kT), per second, with that activation energy as E. The prefactor is assumed, and entropies and correlation are left out, so it may be off by a few powers of ten.", "at_100_C": {"easiest direction": {"r²SCAN": 8.8, "PBEsol": 7.8, "RPBE": 9.1, "spread": 1.3}, "perfect crystal": {"r²SCAN": 10.6, "PBEsol": 10.7, "RPBE": 10.7, "spread": 0.1}}, "at_400_C": {"easiest direction": {"r²SCAN": 10.9, "PBEsol": 10.3, "RPBE": 11.1, "spread": 0.8}, "perfect crystal": {"r²SCAN": 11.9, "PBEsol": 11.9, "RPBE": 11.9, "spread": 0.0}}}}, "structures": {"of": "H as an interstitial, at the boundary, relaxed in r²SCAN", "cell_A": [[9.4523, 0.0, 0.0], [4.7262, 9.186, 0.0], [0.0, 0.0, 26.3686]], "boundary_at_z_A": 13.18, "symbols": "Mo Mo Mo Mo Mo Mo Mo Mo Mo Mo Mo Mo Mo Mo Mo Mo Mo Mo Mo Mo Mo Mo Mo Mo Mo Mo Mo Mo Mo Mo Mo Mo Mo Mo Mo Mo Mo Mo Mo Mo Mo Mo Mo Mo Mo Mo Mo Mo Mo Mo Mo Mo Mo Mo Mo Mo Mo Mo Mo Mo Mo Mo Mo Mo Mo Mo Mo Mo Mo Mo Mo Mo Mo Mo Mo Mo Mo Mo Mo Mo Mo Mo Mo Mo Mo Mo Mo Mo Mo Mo Mo Mo Mo Mo Mo Mo Mo Mo Mo Mo Mo Mo Mo Mo Mo Mo Mo Mo Mo Mo Mo Mo Mo Mo Mo Mo Mo Mo Mo Mo Mo Mo Mo Mo Mo Mo Mo Mo Mo Mo Mo Mo Mo Mo Mo Mo Mo Mo Mo Mo Mo Mo Mo Mo H", "lowest_form_A": [[0.13, 4.9, 0.52], [1.66, 7.1, 0.65], [2.12, 0.15, 1.61], [0.5, 2.29, 1.95], [-0.29, 6.89, 24.42], [1.33, 4.75, 24.76], [2.45, 2.51, 25.72], [0.92, 0.31, 25.84], [3.28, 4.9, 0.52], [4.81, 7.1, 0.65], [5.27, 0.15, 1.61], [3.65, 2.29, 1.95], [2.86, 6.89, 24.42], [4.48, 4.75, 24.76], [5.6, 2.51, 25.72], [4.07, 0.31, 25.84], [6.44, 4.9, 0.52], [7.96, 7.1, 0.65], [8.42, 0.15, 1.61], [6.8, 2.29, 1.95], [6.01, 6.89, 24.42], [7.63, 4.75, 24.76], [8.75, 2.51, 25.72], [7.22, 0.31, 25.84], [1.9, 4.45, 2.58], [0.33, 6.65, 3.04], [-1.16, 8.77, 3.64], [1.99, 1.78, 4.17], [0.39, 3.93, 4.7], [1.96, 6.09, 5.23], [0.4, 8.25, 5.79], [0.4, 1.23, 6.31], [1.96, 3.4, 6.87], [0.39, 5.56, 7.39], [-1.17, 7.71, 7.94], [1.97, 0.7, 8.48], [0.37, 2.85, 9.01], [1.95, 5.04, 9.54], [0.45, 7.16, 10.12], [0.46, 0.19, 10.59], [1.87, 2.32, 11.24], [0.26, 4.47, 11.59], [-0.94, 6.7, 12.47], [0.64, 8.88, 12.65], [1.48, 4.28, 13.71], [-0.08, 2.09, 13.83], [-0.56, 9.02, 14.78], [1.07, 6.86, 15.11], [-0.31, 4.71, 15.79], [1.25, 2.52, 16.23], [2.72, 0.4, 16.83], [-0.42, 7.39, 17.36], [1.19, 5.24, 17.89], [-0.38, 3.08, 18.43], [1.18, 0.93, 18.98], [1.18, 7.95, 19.5], [-0.39, 5.79, 20.06], [1.18, 3.63, 20.58], [2.75, 1.48, 21.14], [-0.4, 8.5, 21.67], [1.21, 6.36, 22.2], [-0.36, 4.16, 22.73], [1.12, 2.04, 23.33], [1.12, 9.03, 23.79], [5.05, 4.45, 2.58], [3.48, 6.65, 3.04], [2.0, 8.77, 3.64], [5.14, 1.78, 4.17], [3.54, 3.93, 4.7], [5.11, 6.09, 5.23], [3.55, 8.25, 5.78], [3.55, 1.23, 6.31], [5.12, 3.39, 6.87], [3.54, 5.56, 7.39], [1.98, 7.71, 7.94], [5.12, 0.7, 8.48], [3.52, 2.84, 9.01], [5.1, 5.04, 9.54], [3.6, 7.16, 10.12], [3.61, 0.17, 10.6], [5.02, 2.32, 11.24], [3.41, 4.47, 11.6], [2.2, 6.7, 12.47], [3.79, 8.89, 12.65], [4.65, 4.25, 13.71], [3.07, 2.09, 13.83], [2.59, 9.01, 14.79], [4.22, 6.87, 15.12], [2.84, 4.71, 15.79], [4.39, 2.52, 16.24], [5.87, 0.4, 16.83], [2.73, 7.39, 17.36], [4.34, 5.24, 17.89], [2.77, 3.08, 18.43], [4.33, 0.93, 18.98], [4.33, 7.95, 19.5], [2.76, 5.79, 20.06], [4.34, 3.63, 20.58], [5.9, 1.48, 21.14], [2.75, 8.5, 21.67], [4.36, 6.36, 22.19], [2.79, 4.16, 22.73], [4.27, 2.04, 23.33], [4.26, 9.03, 23.79], [8.2, 4.45, 2.58], [6.63, 6.65, 3.04], [5.15, 8.77, 3.64], [8.29, 1.79, 4.17], [6.69, 3.93, 4.7], [8.26, 6.09, 5.23], [6.7, 8.25, 5.79], [6.7, 1.23, 6.31], [8.27, 3.4, 6.87], [6.69, 5.56, 7.39], [5.13, 7.72, 7.94], [8.27, 0.7, 8.48], [6.67, 2.84, 9.01], [8.25, 5.04, 9.54], [6.76, 7.17, 10.11], [6.76, 0.18, 10.6], [8.17, 2.32, 11.24], [6.56, 4.48, 11.59], [5.32, 6.72, 12.36], [6.95, 8.88, 12.65], [7.8, 4.25, 13.71], [6.23, 2.07, 13.82], [5.75, 9.02, 14.78], [7.38, 6.86, 15.13], [6.0, 4.67, 15.82], [7.55, 2.51, 16.24], [9.03, 0.4, 16.83], [5.88, 7.38, 17.36], [7.5, 5.24, 17.9], [5.92, 3.07, 18.44], [7.48, 0.93, 18.98], [7.48, 7.95, 19.5], [5.91, 5.79, 20.06], [7.49, 3.63, 20.58], [9.05, 1.48, 21.14], [5.9, 8.5, 21.67], [7.51, 6.36, 22.19], [5.94, 4.16, 22.73], [7.43, 2.04, 23.33], [7.42, 9.03, 23.79], [5.69, 5.92, 14.22]], "top_of_the_easiest_route_A": [[0.13, 4.9, 0.52], [1.66, 7.1, 0.65], [2.12, 0.15, 1.61], [0.5, 2.29, 1.95], [-0.29, 6.89, 24.42], [1.33, 4.75, 24.76], [2.45, 2.51, 25.72], [0.92, 0.31, 25.84], [3.28, 4.9, 0.52], [4.81, 7.1, 0.65], [5.27, 0.15, 1.61], [3.65, 2.29, 1.95], [2.86, 6.89, 24.42], [4.48, 4.75, 24.76], [5.6, 2.51, 25.72], [4.07, 0.31, 25.84], [6.44, 4.9, 0.52], [7.96, 7.1, 0.65], [8.42, 0.15, 1.61], [6.8, 2.29, 1.95], [6.01, 6.89, 24.42], [7.63, 4.75, 24.76], [8.75, 2.51, 25.72], [7.22, 0.31, 25.84], [1.9, 4.44, 2.58], [0.33, 6.63, 3.04], [-1.16, 8.74, 3.64], [1.99, 1.76, 4.17], [0.39, 3.9, 4.69], [1.96, 6.06, 5.23], [0.4, 8.21, 5.78], [0.4, 1.19, 6.31], [1.96, 3.35, 6.86], [0.39, 5.51, 7.39], [-1.17, 7.65, 7.93], [1.98, 0.63, 8.46], [0.36, 2.78, 9.0], [1.94, 4.99, 9.53], [0.47, 7.09, 10.13], [0.49, 0.09, 10.56], [1.87, 2.28, 11.16], [0.22, 4.38, 11.57], [-0.84, 6.64, 12.57], [0.71, 8.85, 12.66], [1.4, 4.31, 13.72], [-0.21, 2.13, 13.96], [-0.54, 9.09, 14.77], [1.09, 6.93, 15.14], [-0.34, 4.79, 15.78], [1.23, 2.59, 16.27], [2.73, 0.45, 16.84], [-0.42, 7.46, 17.36], [1.18, 5.3, 17.9], [-0.39, 3.14, 18.43], [1.18, 0.98, 18.99], [1.18, 8.0, 19.51], [-0.39, 5.84, 20.06], [1.18, 3.67, 20.59], [2.75, 1.51, 21.14], [-0.4, 8.53, 21.68], [1.21, 6.38, 22.2], [-0.36, 4.18, 22.73], [1.12, 2.06, 23.34], [1.11, 9.04, 23.79], [5.05, 4.44, 2.58], [3.48, 6.63, 3.04], [2.0, 8.74, 3.64], [5.14, 1.76, 4.17], [3.54, 3.9, 4.69], [5.11, 6.06, 5.23], [3.55, 8.21, 5.78], [3.55, 1.19, 6.31], [5.12, 3.35, 6.87], [3.54, 5.51, 7.39], [1.98, 7.66, 7.93], [5.13, 0.64, 8.47], [3.52, 2.77, 9.01], [5.09, 4.98, 9.54], [3.61, 7.09, 10.14], [3.66, 0.07, 10.55], [5.01, 2.24, 11.26], [3.38, 4.4, 11.58], [2.3, 6.67, 12.56], [3.88, 8.86, 12.65], [4.56, 4.28, 13.73], [2.91, 2.16, 14.12], [2.62, 9.08, 14.77], [4.24, 6.93, 15.14], [2.81, 4.81, 15.79], [4.39, 2.6, 16.28], [5.88, 0.45, 16.83], [2.73, 7.46, 17.37], [4.34, 5.3, 17.9], [2.76, 3.14, 18.44], [4.33, 0.98, 18.99], [4.33, 8.0, 19.51], [2.76, 5.84, 20.06], [4.34, 3.67, 20.59], [5.9, 1.51, 21.14], [2.75, 8.53, 21.68], [4.36, 6.38, 22.2], [2.79, 4.18, 22.73], [4.27, 2.06, 23.34], [4.26, 9.04, 23.79], [8.2, 4.44, 2.58], [6.63, 6.63, 3.04], [5.15, 8.74, 3.64], [8.29, 1.76, 4.17], [6.69, 3.9, 4.7], [8.26, 6.06, 5.23], [6.7, 8.21, 5.78], [6.7, 1.19, 6.31], [8.26, 3.35, 6.86], [6.69, 5.5, 7.39], [5.13, 7.66, 7.93], [8.28, 0.64, 8.48], [6.67, 2.78, 9.01], [8.24, 4.98, 9.54], [6.76, 7.08, 10.13], [6.79, 0.09, 10.58], [8.15, 2.24, 11.27], [6.52, 4.39, 11.58], [5.44, 6.65, 12.57], [7.04, 8.77, 12.65], [7.7, 4.29, 13.72], [6.12, 2.11, 13.92], [5.76, 9.07, 14.77], [7.39, 6.92, 15.14], [5.96, 4.79, 15.78], [7.53, 2.59, 16.26], [9.04, 0.46, 16.83], [5.88, 7.45, 17.36], [7.49, 5.3, 17.9], [5.92, 3.13, 18.44], [7.48, 0.98, 18.99], [7.48, 8.0, 19.51], [5.91, 5.84, 20.06], [7.49, 3.67, 20.59], [9.05, 1.51, 21.14], [5.9, 8.53, 21.68], [7.51, 6.38, 22.2], [5.94, 4.18, 22.73], [7.42, 2.06, 23.33], [7.41, 9.04, 23.79], [2.35, 1.36, 12.62]]}, "run_times": ["search for forms and paths on the learned potential PET-MAD, 18 runs (128 to 145 atoms): 1 to 433 s each on 8 vCPUs (AMD EPYC, AMD EPYC 9755, Intel Xeon).", "search for forms and paths on the learned potential PET-MAD, 2 runs (144 to 145 atoms): 15 to 6,825 s each on 16 vCPUs (AMD EPYC, AMD EPYC 9755).", "r²SCAN relaxations of forms, paths and saddles in the DFT code, 24 runs (144 to 145 atoms): 128 to 2,650 s each on 16 vCPUs (AMD EPYC, AMD EPYC 9755, Intel Xeon, Intel Xeon 6975P-C).", "force constants on the learned potential PET-MAD, from which DFT's optimiser starts (144 atoms): 34 s on 8 vCPUs (AMD EPYC 9755).", "r²SCAN relaxations of forms, paths and saddles in the DFT code (144 atoms): 25 s on one H100.", "r²SCAN single point, with a search for lower electronic states, in the DFT code, 11 runs (144 to 145 atoms): 53 to 59 s each on one H100.", "PBEsol stresses of the perfect crystal, for its lattice, in the DFT code (1 atoms): 5 s on 16 vCPUs (AMD EPYC).", "PBEsol single point, with a search for lower electronic states, in the DFT code, 6 runs (144 to 145 atoms): 27 to 32 s each on one H100.", "RPBE stresses of the perfect crystal, for its lattice, in the DFT code (1 atoms): 4 s on 16 vCPUs (AMD EPYC).", "RPBE single point, with a search for lower electronic states, in the DFT code, 6 runs (144 to 145 atoms): 29 to 38 s each on one H100.", "r²SCAN relaxations of forms, paths and saddles in the DFT code, 5 runs (128 to 129 atoms): 92 to 559 s each on 8 vCPUs (AMD EPYC).", "r²SCAN single point, with a search for lower electronic states, in the DFT code, 2 runs (128 atoms): 387 to 476 s each on 16 vCPUs (AMD EPYC).", "PBEsol single point, with a search for lower electronic states, in the DFT code, 3 runs (128 to 129 atoms): 30 to 31 s each on one H200.", "RPBE single point, with a search for lower electronic states, in the DFT code, 3 runs (128 to 129 atoms): 20 to 23 s each on one H200.", "r²SCAN single point, with a search for lower electronic states, in the DFT code, 2 runs (129 atoms): 32 to 33 s each on one H200.", "PBEsol single point, with a search for lower electronic states, in the DFT code (128 atoms): 217 s on 16 vCPUs (AMD EPYC).", "RPBE single point, with a search for lower electronic states, in the DFT code (128 atoms): 160 s on 16 vCPUs (AMD EPYC)."]}